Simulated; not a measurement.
{"formula": "EuLu2Po4", "space_group": "P2/m", "property": "plasma frequency and Fermi velocity", "method": {"name": "r²SCAN+rVV10", "program": "The DFT code and BoltzTraP2 26.3.1", "known_error": "In our tests on 28 metals, its plasma frequencies missed the measured ones by 13% in the median and were mostly too high, most of all in the magnets Fe and FeSn, at 1.7 and 2.6 times the measured."}, "notes": ["BoltzTraP2 interpolated the bands from 1640 irreducible k-points. The sums over the Fermi surface are at 300 K, without spin–orbit coupling. The plasma frequency is Drude's, unscreened. All electrons are taken to have one mean free path λ, which isn't calculated. Correlations that make electrons heavier are left out.", "These are the figures of the magnetic order that is given, and can change much with that order.", "The remaining notes are on the crystal's structure and ground state.", "Nearly all the compounds of Po from which the hull is built are copies of like elements' compounds, so a missing competing phase is likelier than usual.", "r²SCAN puts Eu's filled 4f levels too high, which narrows the gap of a compound of divalent Eu or closes it, and its volume can be 5% too small."], "caution": "Some of these results are doubtful; see the notes after them.", "values": {"plasma_frequency_eV": 0.32, "rms_fermi_velocity_1e5_m_per_s": 1.99, "resistivity_times_mean_free_path_1e-16_ohm_m2": null, "lowest_plasma_frequency_eV": 0.14, "highest_plasma_frequency_eV": 0.39, "resistivity_times_mean_free_path_along_best_axis_1e-16_ohm_m2": 910, "resistivity_times_mean_free_path_along_worst_axis_1e-16_ohm_m2": null, "spin_polarisation_of_current_percent": 100}, "structure": {"cell": {"a": 7.58, "b": 4.433, "c": 7.963, "beta": 107.82}, "sites": [["Eu", "1a", 0, 0, 0], ["Lu", "1f", 0, 0.5, 0.5], ["Lu", "1g", 0.5, 0, 0.5], ["Po", "2m", 0.2497, 0, 0.734], ["Po", "2n", 0.2668, 0.5, 0.262]], "relaxed_in": "r²SCAN+rVV10", "starting_structure": "a guess, made by putting other elements into another crystal's structure, with its cell estimated from like compounds, by learned potentials and a fit to DFT's volumes"}, "ground_state": {"method": "r²SCAN+rVV10", "program": "dft", "energy_above_hull_meV_per_atom": 18, "magnetic_order": "ferromagnetic", "kind_of_order_is_decided_in_this_method": false}, "notes_on_the_results": {"notes": ["The plasma frequency is 0.39 eV along [101], 0.37 along b and 0.14 at 4° from [10−1], with a root mean square of 0.32.", "The resistivity times λ is 910 × 10⁻¹⁶ Ω m² at 3° from [101], 994 along b and 2700 at 6° from [10−1], with a harmonic mean of 1200. A product of over 999 isn't given as a value, since it is only rough, and the k-mesh's noise can make it far too low.", "The mean plasma frequency is 0.32 eV for the majority spin and 0.01 eV for the minority spin, which add in squares. In these sums the two spins have 0.04 and 0.00 states per eV and atom. With one relaxation time, the current's spin polarisation is 100%, in favour of the majority spin.", "A plasma frequency under 0.2 eV may be mostly the k-mesh's noise.", "In this method it has few carriers, whose number rests on a slight overlap of the bands, so these figures are only rough.", "The remaining notes are on the crystal's structure and ground state.", "The magnetic order is undecided, since the lowest states are too close to rank with confidence.", "The ground state's bands, in r²SCAN+rVV10, touch or overlap only slightly, and that functional can close a real gap.", "Spin–orbit coupling takes the ground state's density of states at the Fermi level from 0.05 to 0.10 per eV per atom.", "r²SCAN+rVV10 can choose the wrong magnetic order in a metal."]}, "run_times": {"this_property": ["r²SCAN+rVV10 single point with band energies, 8 runs (7 atoms, 336 k-points, spin-polarised): from 1.8 min (bands at 88 k-points) to 7.1 min (bands at 820 k-points) on 16 vCPUs (Intel Xeon), summing to 30 min.", "BoltzTraP2, band interpolation and Boltzmann transport, 4 runs (7 atoms, 11 bands): from 4 s (234 irreducible k-points) to 12 s (1,640 irreducible k-points) on 4 vCPUs (Intel Xeon), summing to 26 s.", "Together these used 8.0 vCPU-hours."]}}